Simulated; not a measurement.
{"formula": "Ba3Al2Sb4", "space_group": "Pnma", "property": "Bader charges", "method": {"name": "r²SCAN+rVV10, with Bader's analysis of the density", "program": "our DFT code", "known_error": "In our tests on over 100 crystals, our DFT code's and VASP's mean charges of an element differed by 0.01 e in the median, and by about 0.3 e at most, in perchlorates, where our DFT code's match a calculation with all the electrons."}, "notes": ["Sites are numbered by element in the order of the structure's list, and are given only where an element's atoms differ by 0.05 e or more.", "A Bader charge is not an oxidation state: in a salt it's usually smaller, and in an alloy it also counts how the atoms share the space.", "Our own script averages the atoms' charges, and gives any maximum of the density on a bond between two like atoms of a non-metal or metalloid to those atoms.", "The values leave out spin–orbit coupling.", "The remaining notes are on the crystal's structure and ground state.", "Without spin–orbit coupling, a narrow gap in r²SCAN+rVV10 of a compound of Sb, Te, Hg or Tl can be too wide as well as too narrow.", "With spin–orbit coupling a gap in r²SCAN+rVV10 is usually too narrow, so it needn't be nearer the real one than the gap without."], "caution": "The crystal's structure or ground state is in some doubt; see the notes after the results.", "values": {"mean_charges_e": {"Ba": 1.31, "Al": 1.67, "Sb": -1.82}, "charges_of_unlike_sites_e": {"Ba1": 1.27, "Ba2": 1.33, "Sb1": -1.81, "Sb2": -1.78, "Sb3": -1.84}, "mean_basin_volumes_Å3": {"Ba": 30.1, "Al": 10.7, "Sb": 49.8}}, "structure": {"cell": {"a": 7.904, "b": 12.442, "c": 12.642}, "sites": [["Ba", "4c", 0.0883, 0.25, 0.2482], ["Ba", "8d", 0.0878, 0.0709, 0.864], ["Al", "8d", 0.061, 0.1284, 0.5399], ["Sb", "4c", 0.3292, 0.25, 0.4722], ["Sb", "4c", 0.4047, 0.25, 0.8153], ["Sb", "8d", 0.1663, 0.5628, 0.6128]], "relaxed_in": "r²SCAN+rVV10", "starting_structure": "a guess, made by putting other elements into another crystal's structure, and relaxing or resizing it with learned potentials"}, "ground_state": {"method": "r²SCAN+rVV10", "program": "our DFT code", "energy_above_hull_meV_per_atom": 3, "magnetic_order": "none"}, "notes_on_the_results": {"notes": ["The remaining notes are on the crystal's structure and ground state.", "The ground state's band edges weren't searched for again with spin–orbit coupling, so its gap with that may be too wide."]}, "run_times": {"this_property": ["Our DFT code, r²SCAN+rVV10 single point with Bader charges (36 atoms, 45 k-points): 40 s on 16 vCPUs (AMD EPYC)."]}}